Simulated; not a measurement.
{"series": "Diffusion of Ge in place of Al, with one Al vacancy, along grain boundaries of IrAl (CsCl type)", "what_changes": "the boundary", "about": "These values are gathered from the members' own records, and the series may have further members that aren't given here. A pair of members is compared in the methods that have both. The methods disagree on it if two put it in opposite orders, each by more than any stated margin, and it's otherwise too close to tell if one is within that margin. Signs are counted likewise. A percentage is null where the mean size is within the margin. Agreement between methods doesn't show that they're right.", "quantities": [{"quantity": "migration barrier in the easiest direction, in eV", "methods_and_checks": ["r²SCAN forms and saddles in the DFT code, from a learned potential's search, with the other methods as single points on those structures, scaled to their own lattices. They're at 0 K, with one defect in a small periodic cell. Each migration barrier counts from the lowest state in its own cell, so a boundary that binds the mover can have a higher one than the crystal and still carry more. A migration barrier leaves out the cost of forming the defect. Antisites weren't sought beside a guest, while one of the host's own defects stands for any small group that was found with that atom less or more. Too few measurements could be compared to pass or fail our migration barriers in conducting compounds. The mean error of r²SCAN was 1.56 eV for 3 loosely measured activation energies of guests in films of TiN (205% of their size, with all of ours too high). Such measurements disagree widely, and a film may have open gaps between its grains."], "members": [{"member": "Σ3 (112)[1-10] symmetric tilt boundary", "r²SCAN": 2.49, "PBEsol": 2.36, "RPBE": 2.22}, {"member": "Σ5 (310)[001] symmetric tilt boundary", "r²SCAN": 1.28, "PBEsol": 1.23, "RPBE": 1.11}, {"member": "Σ3 (111)[1-10] symmetric tilt boundary", "r²SCAN": 1.34, "PBEsol": 1.42, "RPBE": 1.17}], "agreement": {"margin": 0.05, "all methods": {"on_each_member's_sign": {"agree": 3, "disagree": 0}, "on_each_pair's_order": {"agree": 3, "disagree": 0}}, "PBEsol against r²SCAN": {"on_each_member's_sign": {"agree": 3, "disagree": 0}, "on_each_pair's_order": {"agree": 3, "disagree": 0}, "mean_difference": -0.0333, "mean_absolute_difference_as_percent_of_the_mean_size": 5.1, "mean_absolute_difference_in_changes_between_members_as_percent_of_their_mean_size": 17.4}, "RPBE against r²SCAN": {"on_each_member's_sign": {"agree": 3, "disagree": 0}, "on_each_pair's_order": {"agree": 3, "disagree": 0}, "mean_difference": -0.203, "mean_absolute_difference_as_percent_of_the_mean_size": 11.9, "mean_absolute_difference_in_changes_between_members_as_percent_of_their_mean_size": 8.3}}}, {"quantity": "segregation energy of the lowest state, in eV (negative where it's bound)", "methods_and_checks": ["r²SCAN forms and saddles in the DFT code, from a learned potential's search, with the other methods as single points on those structures, scaled to their own lattices. They're at 0 K, with one defect in a small periodic cell. Each migration barrier counts from the lowest state in its own cell, so a boundary that binds the mover can have a higher one than the crystal and still carry more. A migration barrier leaves out the cost of forming the defect. Antisites weren't sought beside a guest, while one of the host's own defects stands for any small group that was found with that atom less or more. Too few measurements could be compared to pass or fail our migration barriers in conducting compounds. The mean error of r²SCAN was 1.56 eV for 3 loosely measured activation energies of guests in films of TiN (205% of their size, with all of ours too high). Such measurements disagree widely, and a film may have open gaps between its grains. "], "members": [{"member": "Σ3 (112)[1-10] symmetric tilt boundary", "r²SCAN": -0.33, "PBEsol": -0.23, "RPBE": -0.26}, {"member": "Σ5 (310)[001] symmetric tilt boundary"}, {"member": "Σ3 (111)[1-10] symmetric tilt boundary"}]}, {"quantity": "migration barrier in the easiest direction less the perfect crystal's, in eV", "methods_and_checks": ["r²SCAN forms and saddles in the DFT code, from a learned potential's search, with the other methods as single points on those structures, scaled to their own lattices. They're at 0 K, with one defect in a small periodic cell. Each migration barrier counts from the lowest state in its own cell, so a boundary that binds the mover can have a higher one than the crystal and still carry more. A migration barrier leaves out the cost of forming the defect. Antisites weren't sought beside a guest, while one of the host's own defects stands for any small group that was found with that atom less or more. Too few measurements could be compared to pass or fail our migration barriers in conducting compounds. The mean error of r²SCAN was 1.56 eV for 3 loosely measured activation energies of guests in films of TiN (205% of their size, with all of ours too high). Such measurements disagree widely, and a film may have open gaps between its grains."], "members": [{"member": "Σ3 (112)[1-10] symmetric tilt boundary", "r²SCAN": -0.13, "PBEsol": -0.18, "RPBE": -0.09}, {"member": "Σ5 (310)[001] symmetric tilt boundary", "r²SCAN": -1.33, "PBEsol": -1.32, "RPBE": -1.19}, {"member": "Σ3 (111)[1-10] symmetric tilt boundary"}]}, {"quantity": "activation energy of that mover's dilute flux in the easiest direction less the perfect crystal's, in eV (with the segregation energy counted)", "methods_and_checks": ["r²SCAN forms and saddles in the DFT code, from a learned potential's search, with the other methods as single points on those structures, scaled to their own lattices. They're at 0 K, with one defect in a small periodic cell. Each migration barrier counts from the lowest state in its own cell, so a boundary that binds the mover can have a higher one than the crystal and still carry more. A migration barrier leaves out the cost of forming the defect. Antisites weren't sought beside a guest, while one of the host's own defects stands for any small group that was found with that atom less or more. Too few measurements could be compared to pass or fail our migration barriers in conducting compounds. The mean error of r²SCAN was 1.56 eV for 3 loosely measured activation energies of guests in films of TiN (205% of their size, with all of ours too high). Such measurements disagree widely, and a film may have open gaps between its grains. "], "members": [{"member": "Σ3 (112)[1-10] symmetric tilt boundary", "PBEsol": -0.41, "RPBE": -0.34}, {"member": "Σ5 (310)[001] symmetric tilt boundary"}, {"member": "Σ3 (111)[1-10] symmetric tilt boundary"}]}]}